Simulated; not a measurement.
{"formula": "Sc3Pt4In4", "space_group": "Immm", "property": "plasma frequency and Fermi velocity", "method": {"name": "r²SCAN", "program": "The DFT code and BoltzTraP2 26.3.1", "known_error": "In our tests on 28 metals, its plasma frequencies missed the measured ones by 13% in the median and were mostly too high, most of all in the magnets Fe and FeSn, at 1.7 and 2.6 times the measured."}, "notes": ["BoltzTraP2 interpolated the bands from 1163 irreducible k-points. The sums over the Fermi surface are at 300 K, without spin–orbit coupling. The plasma frequency is Drude's, unscreened. All electrons are taken to have one mean free path λ, which isn't calculated. Correlations that make electrons heavier are left out."], "caution": "The crystal's structure or ground state is in some doubt; see the notes after the results.", "values": {"plasma_frequency_eV": 3.75, "rms_fermi_velocity_1e5_m_per_s": 5.7, "resistivity_times_mean_free_path_1e-16_ohm_m2": 21.4, "lowest_plasma_frequency_eV": 2.68, "highest_plasma_frequency_eV": 4.78, "resistivity_times_mean_free_path_along_best_axis_1e-16_ohm_m2": 12.6, "resistivity_times_mean_free_path_along_worst_axis_1e-16_ohm_m2": 35.0}, "structure": {"cell": {"a": 3.418, "b": 7.863, "c": 16.162}, "sites": [["Sc", "2a", 0, 0, 0], ["Sc", "4j", 0.5, 0, 0.399], ["Pt", "4h", 0, 0.1979, 0.5], ["Pt", "4i", 0, 0, 0.2551], ["In", "8l", 0, 0.3071, 0.3385]], "relaxed_in": "r²SCAN", "starting_structure": "a guess, made by putting other elements into a known structure and scaling its cell"}, "ground_state": {"method": "r²SCAN", "program": "dft", "energy_above_hull_meV_per_atom": 73, "magnetic_order": "none"}, "notes_on_the_results": {"notes": ["The plasma frequency is 4.78 eV along a, 3.48 along c and 2.68 along b, with a root mean square of 3.75. On their own k-mesh, these sums have 0.33 states per eV and atom at the Fermi level.", "The resistivity times λ is 12.6 × 10⁻¹⁶ Ω m² along a, 31.3 along c and 35.0 along b, with a harmonic mean of 21.4.", "The remaining notes are on the crystal's structure and ground state.", "The crystal's relaxation moved far from the starting structure."]}, "run_times": {"this_property": ["r²SCAN single point with band energies, 7 runs (11 atoms, 225 k-points): from 9 s (bands at 66 k-points) to 51 s (bands at 1,163 k-points) on 16 vCPUs (AMD EPYC), summing to 2.8 min.", "BoltzTraP2, band interpolation and Boltzmann transport, 4 runs (11 atoms, 8 bands): from 6 s (66 irreducible k-points) to 12 s (1,163 irreducible k-points) on 4 vCPUs (AMD EPYC), summing to 30 s.", "Together these used 47 vCPU-minutes."]}}